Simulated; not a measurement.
{"film": "amorphous Ga–Zn oxide (Ga:Zn = 1:5)", "defect": "an added H₂ molecule", "series": "H₂ molecules in amorphous Ga–Zn oxide (Ga:Zn = 1:5), from site to site", "method": "Plane-wave PAW DFT in our DFT code, at the one k-point (¼, ¼, ¼) and at the film's own fixed lattice. r²SCAN found the structures, with the middle of a smooth cutoff at 330 eV in the searches and then at 540 eV. HSE06, DD-PBE0 and HISS are single points at those structures, at 510 eV. DD-PBE0 has 1/ε∞ = 0.288 of exact exchange, by the film's calculated ε∞, and HISS is a double range-separated hybrid. An even number of electrons was relaxed without spin, and then tested for a lower magnetic state in r²SCAN, but in the hybrids only at saddles with a narrow gap. \"HSE06, relaxed\" is no single point, but has each structure converged again in HSE06. At each charge DFT relaxed starting structures about the site, and for a full shell that stayed there a learned potential proposed more. The lowest form at the site was taken, which needn't be the lowest in the cell. Where hops were searched, it then settled, step by step, into any lower minimum that it reaches with its electrons kept, either over less than 0.2 eV or, if that minimum is no hop away, by a way no higher than its lowest hop. Values are for the settled form unless they say otherwise. Only intact H₂ was searched, and a split pair may lie lower. Its turning is treated as a harmonic vibration, which is crude in a wide void. A hop moves an O or H by over 1.5 Å to another site, or changes what an H is bonded to. It keeps any trapped electrons at every minimum and saddle on its way, and in r²SCAN has a barrier back of at least 0.15 eV. Its barrier is r²SCAN's highest saddle over the start, with no zero-point energy or correction for images. Where it has several, those within 0.1 eV of that one were tested too, and some lower ones, as where its prefactor is large. Its rate adds the waiting time over any of them that lengthens the wait by a quarter or more in some method. An untested one may still be the slowest. A rate is along that one way, and counts no time in any minimum but the start. A hop's end may fall further. A single hop may be undone, so these aren't the activation energies of diffusion. Climbing-image nudged elastic bands (NEBs) ran towards the likeliest neighbouring minima. A saddle was sought at each hump, and any that converged was relaxed down both sides, until saddles, or NEBs with no hump, joined the two ends, or a few rounds had run. The lowest hops found are given, with each sort of end in turn. Rates are from harmonic transition-state theory with quantum modes and no thermal expansion, times Skodje and Truhlar's tunnelling factor for a parabolic barrier. A prefactor is one saddle's rate divided by exp(−barrier/kT), so it includes the zero-point energy, which the barrier leaves out. Every method's rate has r²SCAN's prefactor, in which any other mode within 15 cm⁻¹ of zero counts as 15. The modes are the whole cell's, at the lower cutoff. Structures and charges are r²SCAN's. In, Ga and Zn count as bonded to O within 2.65, 2.35 and 2.5 Å, and to H within 2.45, 2.2 and 2.25. A bond to O is broken or made if it passes that by 0.15 Å on both sides. Coordinates are in Å from the O, the vacant site, the H or the middle of two H.", "film's_making": "The film is modelled by 7 cubic, periodic and stoichiometric cells of 150 atoms, with no surface and no hydrogen of their own. A learned potential cooled each from a melt, at 30 K/ps from 1,900 to 700 K, at no pressure. Most compositions were cooled more slowly, but those like this one then tend to crystallise. 1 more of this film's cells was dropped for beginning to crystallise. r²SCAN relaxed the cells to zero pressure, though a cube keeps a shear stress of about 1 GPa, and aged them: it put a vacancy (neutral, and +2) or a proton at each O, or a hydride beside each metal atom, relaxed, undid that and relaxed again, and kept any form that was over 0.04 eV lower with no O–O or metal–metal bond. A wider search can still find lower ones. A sputtered or ALD film isn't made so, and its structure may differ.", "known_errors": "At 34 sites r²SCAN's search was repeated with twice the effort and another seed. Of their 50 lowest barriers, 37 stayed within 0.05 eV. The rest moved by a median of 24%, and three several-fold, mostly as the defect began in another form. At the full cutoff and with opposite finite differences, 12 hops' r²SCAN prefactors moved by 0.08 of a decade (root mean square; 20%), but the harmonic approximation itself wasn't tested. Converged again in cells eight times as large, in r²SCAN at the lower cutoff, 61 barriers moved by 0.10 eV (root mean square; 12% of their mean), and most where the defect rearranges the film widely. Nine more had saddles whose filled level lay over r²SCAN's conduction edge or within 0.3 eV of it, and at least four of those ionised. Even with their electrons kept at the defect, the nine fell by 25% on average (17% in HSE06 at those structures), and two by over 75%. At the same structures, 31 r²SCAN barriers differed in VASP by 0.05 eV (root mean square; 6%). Against the RPA at the same structures, 36 barriers of defects with H were on average 12% lower in r²SCAN, and 7 to 8% in HSE06 and DD-PBE0, while HISS's scattered by 12%. For 24 of bare vacancies, the root mean square difference was 5% in HSE06 and DD-PBE0, 10% in r²SCAN and 14% in HISS.", "lab_check": "We found no measured barrier or rate that is known to be this defect's, so these values are unchecked. Models of films' anneals and transistors' drift that were built on like calculations have missed their tests against measurements.", "cell": {"atoms": "Ga12 Zn60 O78", "side_Å": 12.41, "film's_density_g/cm³": 5.27}, "site": "cell 3, site 72, an O that was chosen beside its cell's widest void", "charges": [{"charge": "0", "start": {"hydrogen_is": "H₂", "hydrogen": [{"nearest_O_Å": 2.43, "other_H_Å": 0.749, "Bader_charge_e": 0.02}, {"nearest_O_Å": 2.472, "other_H_Å": 0.749, "Bader_charge_e": -0.03}]}, "search": "66 relaxations at neighbouring places, 58 NEBs and 57 saddles", "hops": [{"hop": "from H₂ to one H on metal and a hydroxyl", "saddles_on_the_way": 1, "H_moves_Å": [1.37, 2.03], "film's_change": {"furthest_move": "O by 0.72 Å", "move_over_0.5_Å": "1 O", "bonds_broken": "1 Zn–O"}, "saddle": {"its_unstable_mode_moves_most": "H", "hydrogen": [{"nearest_O_Å": 2.334, "its_metals": "Zn at 1.76 Å (3 O)", "other_H_Å": 0.889, "Bader_charge_e": -0.28}, {"nearest_O_Å": 1.445, "next_O_Å": 2.8, "between_those_O_Å": 2.95, "nearest_O's_metals": "Zn at 1.92 Å (4 O), Zn at 1.94 Å (5 O), Zn at 1.98 Å (4 O)", "its_metals": "Zn at 1.95 Å (3 O)", "other_H_Å": 0.889, "Bader_charge_e": 0.29}], "atoms_within_3.5_Å_of_the_moving_H_xyz": "H 0.00 0.00 0.00; H 0.11 -0.04 0.88; O -0.18 0.03 -1.43; Zn 1.81 -0.38 0.60; Zn -0.11 -1.90 -1.57; Zn -1.34 1.63 -1.30; Zn 1.28 0.97 -2.24; O 2.59 0.77 -0.75; O 1.86 -2.10 -0.46; O -2.00 -1.97 -0.85; O -1.65 2.69 0.24; O 2.51 -0.23 2.40", "imaginary_wavenumber_cm⁻¹": 563}, "end": {"hydrogen_is": "one H on metal and a hydroxyl", "hydrogen": [{"nearest_O_Å": 2.467, "its_metals": "Zn at 1.58 Å (3 O)", "other_H_Å": 1.465, "Bader_charge_e": -0.4}, {"nearest_O_Å": 1.004, "next_O_Å": 2.72, "between_those_O_Å": 2.73, "nearest_O's_metals": "Zn at 1.99 Å (4 O), Zn at 2.04 Å (5 O), Zn at 2.10 Å (4 O)", "other_H_Å": 1.465, "Bader_charge_e": 0.55}]}, "end_over_the_start_eV": {"r²SCAN": 0.15, "HSE06": 0.12, "DD-PBE0": 0.11, "HISS": 0.14, "HSE06, relaxed": 0.12}, "barrier_eV": {"r²SCAN": 0.51, "HSE06": 0.55, "DD-PBE0": 0.54, "HISS": 0.56, "HSE06, relaxed": 0.55}, "barrier's_range_across_methods": {"eV": 0.04, "percent_of_their_mean": 8}, "zero-point_change_eV": 0.04, "rates": {"100 °C": {"prefactor_THz": 0.49, "log10_of_the_rate_per_second": {"r²SCAN": 4.8, "HSE06": 4.3, "DD-PBE0": 4.4, "HISS": 4.2, "HSE06, relaxed": 4.3}, "range_in_decades": 0.6, "H's_rate_over_D's": 1.7}, "250 °C": {"prefactor_THz": 0.41, "log10_of_the_rate_per_second": {"r²SCAN": 6.7, "HSE06": 6.3, "DD-PBE0": 6.4, "HISS": 6.3, "HSE06, relaxed": 6.4}, "range_in_decades": 0.4, "H's_rate_over_D's": 1.8}, "400 °C": {"prefactor_THz": 0.34, "log10_of_the_rate_per_second": {"r²SCAN": 7.7, "HSE06": 7.4, "DD-PBE0": 7.5, "HISS": 7.4, "HSE06, relaxed": 7.4}, "range_in_decades": 0.3, "H's_rate_over_D's": 1.7}}}, {"hop": "from H₂ to one H on metal and a hydroxyl", "saddles_on_the_way": 1, "H_moves_Å": [1.4, 1.01], "film's_change": {"furthest_move": "O by 1.44 Å", "move_over_0.5_Å": "1 O and 1 Zn", "bonds_broken": "1 Zn–O", "bonds_made": "1 Zn–O"}, "saddle": {"its_unstable_mode_moves_most": "H", "hydrogen": [{"nearest_O_Å": 1.263, "next_O_Å": 2.88, "between_those_O_Å": 3.03, "nearest_O's_metals": "Ga at 1.88 Å (4 O), Zn at 1.98 Å (4 O), Zn at 2.49 Å (5 O)", "other_H_Å": 1.019, "Bader_charge_e": 0.4}, {"nearest_O_Å": 2.275, "its_metals": "Zn at 1.86 Å (4 O)", "other_H_Å": 1.019, "Bader_charge_e": -0.4}], "atoms_within_3.5_Å_of_the_moving_H_xyz": "H 0.00 0.00 0.00; H 0.41 0.39 -0.85; O -0.46 -0.65 0.98; Ga -0.01 -2.37 0.37; Zn 0.46 -0.44 2.72; Zn 1.80 0.80 -2.00; O 1.64 -2.32 -0.45; Zn -2.66 -1.18 -0.05; O -1.46 -2.53 -0.78; O 2.89 0.92 -0.25; O -2.98 0.60 -0.40; Zn 2.91 -0.93 0.28; O 0.36 2.85 1.56; O 2.17 -1.23 2.19; Zn 2.16 2.37 1.10; Zn -2.69 2.05 0.77", "imaginary_wavenumber_cm⁻¹": 1017}, "end": {"hydrogen_is": "one H on metal and a hydroxyl", "hydrogen": [{"nearest_O_Å": 0.97, "next_O_Å": 2.83, "between_those_O_Å": 3.2, "nearest_O's_metals": "Ga at 1.92 Å (4 O), Zn at 2.11 Å (4 O), Zn at 2.33 Å (5 O)", "other_H_Å": 2.815, "Bader_charge_e": 0.6}, {"nearest_O_Å": 2.889, "its_metals": "Zn at 1.57 Å (3 O)", "other_H_Å": 2.815, "Bader_charge_e": -0.39}]}, "end_over_the_start_eV": {"r²SCAN": -0.02, "HSE06": 0.01, "DD-PBE0": -0.01, "HISS": 0.0, "HSE06, relaxed": 0.0}, "barrier_eV": {"r²SCAN": 0.71, "HSE06": 0.76, "DD-PBE0": 0.8, "HISS": 0.94, "HSE06, relaxed": 0.76}, "barrier's_range_across_methods": {"eV": 0.23, "percent_of_their_mean": 29}, "zero-point_change_eV": -0.06, "rates": {"100 °C": {"prefactor_THz": 38.0, "log10_of_the_rate_per_second": {"r²SCAN": 4.0, "HSE06": 3.3, "DD-PBE0": 2.8, "HISS": 0.9, "HSE06, relaxed": 3.3}, "range_in_decades": 3.1, "H's_rate_over_D's": 3.8}, "250 °C": {"prefactor_THz": 12.0, "log10_of_the_rate_per_second": {"r²SCAN": 6.2, "HSE06": 5.7, "DD-PBE0": 5.4, "HISS": 4.0, "HSE06, relaxed": 5.7}, "range_in_decades": 2.2, "H's_rate_over_D's": 2.8}, "400 °C": {"prefactor_THz": 6.4, "log10_of_the_rate_per_second": {"r²SCAN": 7.5, "HSE06": 7.1, "DD-PBE0": 6.8, "HISS": 5.8, "HSE06, relaxed": 7.1}, "range_in_decades": 1.7, "H's_rate_over_D's": 2.4}}}, {"hop": "H₂ moves to another place", "saddles_on_the_way": 1, "H_moves_Å": [4.49, 4.64], "film's_change": {"furthest_move": "Zn by 0.15 Å"}, "saddle": {"its_unstable_mode_moves_most": "H", "hydrogen": [{"nearest_O_Å": 1.895, "its_metals": "Zn at 2.09 Å (5 O)", "other_H_Å": 0.748, "Bader_charge_e": 0.07}, {"nearest_O_Å": 2.11, "other_H_Å": 0.748, "Bader_charge_e": -0.09}], "atoms_within_3.5_Å_of_the_moving_H_xyz": "H 0.00 0.00 0.00; H 0.21 0.54 0.47; O 1.32 -0.34 -1.61; Ga 1.35 -1.81 -0.48; Zn 0.01 -0.51 2.27; O -1.64 1.16 -1.22; Ga -0.07 0.65 -2.33; O -0.56 1.28 2.04; O 1.21 -1.79 1.35; Zn -1.84 1.69 0.69; Zn -1.53 -2.55 0.16; O -1.92 -1.53 1.74; O -0.07 -2.89 -0.98; O -1.23 -0.85 -2.88", "imaginary_wavenumber_cm⁻¹": 381}, "end": {"hydrogen_is": "H₂", "hydrogen": [{"nearest_O_Å": 2.161, "its_metals": "Zn at 2.10 Å (3 O)", "other_H_Å": 0.749, "Bader_charge_e": -0.01}, {"nearest_O_Å": 2.251, "its_metals": "Zn at 2.08 Å (3 O)", "other_H_Å": 0.749, "Bader_charge_e": -0.01}]}, "end_over_the_start_eV": {"r²SCAN": 0.76, "HSE06": 0.78, "DD-PBE0": 0.76, "HISS": 0.75, "HSE06, relaxed": 0.78}, "barrier_eV": {"r²SCAN": 1.16, "HSE06": 1.19, "DD-PBE0": 1.18, "HISS": 1.19, "HSE06, relaxed": 1.19}, "barrier's_range_across_methods": {"eV": 0.03, "percent_of_their_mean": 2}, "zero-point_change_eV": 0.07, "rates": {"100 °C": {"prefactor_THz": 0.084, "log10_of_the_rate_per_second": {"r²SCAN": -4.7, "HSE06": -5.1, "DD-PBE0": -5.0, "HISS": -5.1, "HSE06, relaxed": -5.1}, "range_in_decades": 0.4, "H's_rate_over_D's": 1.0}, "250 °C": {"prefactor_THz": 0.11, "log10_of_the_rate_per_second": {"r²SCAN": -0.1, "HSE06": -0.4, "DD-PBE0": -0.3, "HISS": -0.4, "HSE06, relaxed": -0.4}, "range_in_decades": 0.3, "H's_rate_over_D's": 1.2}, "400 °C": {"prefactor_THz": 0.13, "log10_of_the_rate_per_second": {"r²SCAN": 2.4, "HSE06": 2.2, "DD-PBE0": 2.3, "HISS": 2.2, "HSE06, relaxed": 2.2}, "range_in_decades": 0.2, "H's_rate_over_D's": 1.3}}}], "notes": ["It also shifts to and from a neighbouring place, over less than 0.2 eV and with too low a barrier back to count as a hop."]}], "note_on_the_runs": "A run of rough relaxations has up to four, with the time of all and the steps of the longest.", "run_times": ["rough r²SCAN relaxations of a search, in our DFT code, 18 runs (152 atoms): 158 to 1,396 s each on 4 vCPUs (AMD EPYC, Intel Xeon).", "rough r²SCAN bands, with their saddles and descents, in our DFT code, 18 runs (152 atoms): 211 to 2,458 s each on 8 vCPUs (AMD EPYC, Intel Xeon).", "rough r²SCAN bands, with their saddles and descents, in our DFT code, 40 runs (152 atoms): 183 to 3,757 s each on 4 vCPUs (AMD EPYC, Intel Xeon).", "r²SCAN saddle search and single point, in our DFT code, 3 runs (152 atoms): 476 to 591 s each on 8 vCPUs (Intel Xeon).", "single points in HSE06, DD-PBE0, HISS, with the search for lower states, in our DFT code, 6 runs (152 atoms): 36 to 70 s each on one H100.", "HSE06 saddle search and single point, in our DFT code, 3 runs (152 atoms): 30 to 38 s each on one H100.", "r²SCAN relaxation and single point, in our DFT code, 3 runs (152 atoms): 124 to 538 s each on 8 vCPUs (AMD EPYC, Intel Xeon).", "HSE06 relaxation and single point, in our DFT code, 3 runs (152 atoms): 20 to 37 s each on one H100.", "the whole cell's rough r²SCAN force constants, by finite differences, in our DFT code, 4 runs (152 atoms): 145 to 200 s each on one H100."]}